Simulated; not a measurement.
{"formula": "Sr4InSn3", "space_group": "Pmm2", "property": "plasma frequency and Fermi velocity", "method": {"name": "r²SCAN", "program": "The DFT code and BoltzTraP2 26.3.1", "known_error": "In our tests on 28 metals, its plasma frequencies missed the measured ones by 13% in the median and were mostly too high, most of all in the magnets Fe and FeSn, at 1.7 and 2.6 times the measured."}, "notes": ["BoltzTraP2 interpolated the bands from 358 irreducible k-points. The sums over the Fermi surface are at 300 K, without spin–orbit coupling. The plasma frequency is Drude's, unscreened. All electrons are taken to have one mean free path λ, which isn't calculated. Correlations that make electrons heavier are left out."], "values": {"plasma_frequency_eV": 2.12, "rms_fermi_velocity_1e5_m_per_s": 4.82, "resistivity_times_mean_free_path_1e-16_ohm_m2": 56.9, "lowest_plasma_frequency_eV": 0.58, "highest_plasma_frequency_eV": 3.1, "resistivity_times_mean_free_path_along_best_axis_1e-16_ohm_m2": 27.7, "resistivity_times_mean_free_path_along_worst_axis_1e-16_ohm_m2": 466}, "structure": {"cell": {"a": 4.613, "b": 5.039, "c": 12.139}, "sites": [["Sr", "1a", 0, 0, 0], ["Sr", "1b", 0, 0.5, 0.4984], ["Sr", "1c", 0.5, 0, 0.2717], ["Sr", "1d", 0.5, 0.5, 0.7703], ["In", "1a", 0, 0, 0.7112], ["Sn", "1b", 0, 0.5, 0.2117], ["Sn", "1c", 0.5, 0, 0.5579], ["Sn", "1d", 0.5, 0.5, 0.0586]], "relaxed_in": "r²SCAN", "starting_structure": "a guess, made by putting other elements into another crystal's structure, and relaxing or resizing it with learned potentials"}, "ground_state": {"method": "r²SCAN", "program": "dft", "energy_above_hull_meV_per_atom": 0, "magnetic_order": "none"}, "notes_on_the_results": {"notes": ["The plasma frequency is 3.10 eV along b, 1.87 along a and 0.58 along c, with a root mean square of 2.12. On their own k-mesh, these sums have 0.26 states per eV and atom at the Fermi level.", "The resistivity times λ is 27.7 × 10⁻¹⁶ Ω m² along b, 68.7 along a and 466 along c, with a harmonic mean of 56.9."]}, "run_times": {"this_property": ["r²SCAN single point with band energies (8 atoms, 168 k-points, bands at 63 k-points): 35 s on 4 vCPUs (AMD EPYC).", "r²SCAN single point with band energies, 4 runs (8 atoms, 168 k-points): from 11 s (bands at 140 k-points) to 26 s (bands at 320 k-points) on 16 vCPUs (AMD EPYC), summing to 81 s.", "BoltzTraP2, band interpolation and Boltzmann transport, 3 runs (8 atoms, 5 bands): from 2 s (63 irreducible k-points) to 3 s (358 irreducible k-points) on 4 vCPUs (Intel Xeon), summing to 8 s.", "Together these used 24 vCPU-minutes."]}}